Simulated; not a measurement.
{"material": "I4₁md NbP(001) on I4₁/amd Mg₂NF(001)", "family": "metals on semiconductors and insulators", "design": {"substrate": "Mg2NF", "film": "NbP", "fit": 1}, "method": "One abrupt interface between two stoichiometric slabs in vacuum, at 0 K, with the film strained to the substrate. The bulk runs that line the slabs up are on that build too, but HSE06's edges are from an earlier one, and keep the places that they have there against the middle of r²SCAN+rVV10's gap. Indices are on the axes of each space group's standard setting. Each crystal was relaxed beforehand in r²SCAN+rVV10 in VASP. The learned potential PET-MAD ranked its faces and endings, and with D3 chose the arrangement, and but for magnetic metals and some other magnets set the film's thinning and inner displacements and each slab's far face, which DFT holds as they are. On earlier builds of our DFT code (PAW, 480 eV, dipole correction), r²SCAN+rVV10 first relaxed up to 6 Å on each side of the interface, and the same atoms of each slab alone, for up to three pairs of endings. The reported pair is the one that then had the highest work of separation less the cost of its two cuts, which is the potential's less what the bare slabs gain in DFT. The (001) of NbP is cut with its metal outermost. Wherever its bare slab's outer plane isn't yet wholly of P, the method starts that slab again with its outer bilayer slid and turned over, so that each Nb lies over an atom of P in the next bilayer, and each P over one of Nb. The film is then joined to the substrate again. PET-MAD, with D3, tries 48 placings of the two relaxed slabs as rigid bodies, and r²SCAN+rVV10 relaxes the best. That cell ends 0.69 J/m² below the first, so it's reported, and its positions from the learned potential are that placing's. In the reported joined cell, NbP's outer plane is wholly of P. The other bare slab is the search's own, and may not be its lowest. Band edges are those of the unstrained bulk crystals in HSE06, plus any spin–orbit shift, lined up by the atoms' potentials in each slab's middle, and followed to the interface along any field there.", "check_against_measurements": {"summary": "The barriers were compared with published measurements on 249 pairs, whatever face was measured and with a pair's two barriers related by its measured gap, and were 0.45 eV off for electrons and 0.53 for holes (root mean square), with the largest misses on wide gaps. Their differences between two substrates under one metal beat predicting none, though for electrons only narrowly without the gaps of over 5 eV, but those between two metals on one substrate didn't: they were 0.44 eV off against 0.38, though 70% of those measured at 0.2 eV or more had the right sign. The works were compared with those of 62 pairs, mostly from liquid drops on ceramics or glass and then raised by 28% (the median by which the solid metals' calculated surface energies exceed their liquids' measured surface tensions), and were 0.76 J/m² too high on average, most of all on nitrides, SiC and diamond, and their differences were worse than predicting none (1.04 against 0.54 J/m²). The dipole is unchecked. Where two metals' barriers were calculated to differ by 0.65 eV or more, the measured difference was typically a third of that, so a ranking of metals is the calculation's, and may not hold in real contacts. The 25 electron barriers that were calculated at 0.6 eV or less, with 1.5 eV or more for holes, were 0.5 eV too low on average. About a fifth of the library was added after this comparison: most of its magnets, ordered alloys and semimetals, every crystal of over 24 atoms, and those with Pr, Nd or a noble gas. Eleven electron barriers with those metals, seven of them Cr's, were then 0.77 eV off, or 0.43 without Cr on BN, which was 2.2 eV too low. Three more were stopped unfinished.", "properties": {"electron barrier": {"bar": "missed, with an error in a change of substrate of 0.63 eV, against a bar of 0.40 and 1.31 for predicting no change", "least_change_taken_as_resolved": "0.65 eV"}, "hole barrier": {"bar": "missed, with an error in a change of substrate of 0.80 eV, against a bar of 0.40 and 1.71 for predicting no change", "least_change_taken_as_resolved": "0.8 eV"}}, "failed": {"a barrier's change between two metals on one substrate": "an error of 0.44 eV, against a bar of 0.40 and 0.38 for predicting no change", "work of separation": "an error in a change of 1.04 J/m², against a bar of 0.45 and 0.54 for predicting no change"}}, "known_limit": "Against measurements of liquid metals on crystals with a gap, this method's works of separation did worse than predicting no change. They are those of ideal, clean faces, and can be many times the measured ones, above all on diamond, SiC and nitrides. Our DFT code often warns that a k-mesh, which is shifted off Γ, lacks the crystal's symmetry. For 107 bulk crystals with that warning, the HSE06 gaps were within 0.1 eV of VASP's. Its effect on the slabs is untested.", "warnings": ["Nothing tests how far the two crystals would react in time, or whether this interface could be grown. Other faces, endings or oxygen contents can give very different values."], "caution": "Some of these results are doubtful; see the notes after them.", "substrate": {"formula": "Mg2NF", "space_group": "I4_1/amd", "lattice_lengths_A": [4.156, 4.156, 9.986], "face": "(001)", "cells_in_the_ending": 1, "outer_planes_before_relaxing": "Mg, NF at 0.4 Å, Mg at 0.7 Å, Mg at 2.5 Å", "on_the_relaxed_bare_face": "each element's outermost atom lies at a depth of 0.0 Å for Mg, 0.1 Å for F and 0.3 Å for N", "hse06_gap_eV": 3.67, "r2scan_rvv10_gap_without_spin_orbit_coupling_eV": 2.94, "spin_orbit_coupling_included": false, "bare_ionisation_energy_eV": 4.9, "bare_electron_affinity_eV": 1.23}, "film": {"formula": "NbP", "space_group": "I4_1md", "lattice_lengths_A": [3.334, 3.334, 11.399], "face": "(001)", "cells_in_the_ending": 1, "outer_planes_before_relaxing": "Nb, P at 0.9 Å, Nb at 2.8 Å", "on_the_relaxed_bare_face": "each element's outermost atom lies at a depth of 0.0 Å for P and 0.9 Å for Nb", "note": "The lattice lengths are the unstrained crystal's, and the bare levels the strained film's.", "bare_work_function_eV": 4.58}, "fit": "8 cells of NbP(001) on 5 of Mg₂NF(001), with [110] along [120], in 86.4 Å² and 240 atoms; the film is strained by −1.5% and −1.5% in the plane and +1.4% along its normal", "values": {"electron_barrier_eV": 2.59, "hole_barrier_eV": 1.08, "work_of_separation_J_per_m2": 0.61, "shortest_distance_across_A": 2.75, "interface_dipole_eV": 0.76}, "standard_errors": {}, "definitions": {"electron_barrier_eV": "The substrate's conduction edge less the Fermi level.", "hole_barrier_eV": "The Fermi level less the substrate's valence edge.", "work_of_separation_J_per_m2": "The energy to part the interface into two relaxed slabs, with the film still strained.", "shortest_distance_across_A": "The shortest distance between an atom of the substrate and one of the film.", "interface_dipole_eV": "How far joining raises the film's levels against the substrate's, from where a common vacuum level puts them."}, "search": ["the learned potential PET-MAD, with D3's dispersion, relaxed 32 placings, and has a work of separation of 1.64 J/m² for the first joined cell, against its own bare slabs", "Mg₂NF ends, before relaxing and in one cell of its face, in Mg, NF at 0.4 Å, Mg at 0.7 Å, Mg at 2.5 Å", "NbP ends, before relaxing and in one cell of its face, in Nb, P at 0.9 Å, Nb at 2.8 Å"], "other_endings": [], "bonding": "shortest distance across 2.75 Å (P–Mg, the film's atom first); contacts within 1.17 times their covalent radii and 0.7 Å of both atoms' shortest: P–Mg 4.6 per nm² at 2.75–2.87 Å, Nb–Mg 1.2 per nm² at 3.54 Å", "structure": {"cell_A": [[4.156, 8.312, 0.0], [-8.312, 4.156, 0.0], [0.0, 0.0, 48.0]], "symbols": "Mg N F Mg Mg N F Mg Mg N F Mg Mg N F Mg Mg N F Mg Mg N F Mg Mg N F Mg Mg N F Mg Mg N F Mg Mg N F Mg Mg N F Mg Mg N F Mg Mg N F Mg Mg N F Mg Mg N F Mg Mg N F Mg Mg N F Mg Mg N F Mg Mg N F Mg Mg N F Mg Mg N F Mg Mg N F Mg Mg N F Mg Mg N F Mg Mg N F Mg Mg N F Mg Mg N F Mg Mg N F Mg Mg N F Mg Mg N F Mg Mg N F Mg Mg N F Mg Mg N F Mg Mg N F Mg Mg N F Mg Mg N F Mg Mg N F Mg Mg N F Mg Mg N F Mg Mg N F Mg P Nb P Nb P Nb P Nb P Nb P Nb P Nb P Nb P Nb P Nb P Nb P Nb P Nb P Nb P Nb P Nb P Nb P Nb P Nb P Nb P Nb P Nb P Nb P Nb P Nb P Nb P Nb P Nb P Nb P Nb P Nb P Nb P Nb P Nb P Nb P Nb P Nb P Nb P Nb P Nb", "substrate_atoms": 160, "positions_from_the_learned_potential_A": [[-2.08, 6.23, 7.45], [-2.08, 8.31, 7.78], [-0.0, 6.23, 7.51], [-4.16, 4.15, 8.04], [-2.08, 8.31, 9.88], [-0.0, 8.31, 10.26], [-2.08, 6.23, 10.31], [-4.16, 6.23, 10.64], [-0.0, 8.31, 12.39], [-0.0, 6.23, 12.76], [-2.08, 8.31, 12.76], [-2.08, 6.23, 13.12], [-0.0, 6.23, 14.88], [-2.08, 6.23, 15.25], [-0.0, 8.31, 15.25], [-2.08, 4.16, 15.62], [-2.08, 6.23, 17.38], [-2.08, 8.31, 17.75], [-0.0, 6.23, 17.75], [-4.16, 4.16, 18.12], [-2.08, 8.31, 19.88], [-0.0, 8.31, 20.25], [-2.08, 6.23, 20.25], [-4.16, 6.23, 20.61], [0.0, 8.31, 22.37], [0.0, 6.23, 22.76], [-2.08, 8.31, 22.73], [-2.08, 6.23, 23.12], [0.0, 6.23, 24.95], [-2.08, 6.23, 25.23], [-4.16, 4.16, 25.46], [-2.08, 4.16, 25.54], [-2.08, 10.39, 7.45], [-6.24, 4.16, 7.78], [-0.0, 10.39, 7.51], [-4.16, 8.31, 8.04], [-6.24, 4.16, 9.88], [-4.16, 4.16, 10.26], [-2.08, 10.39, 10.31], [-4.16, 10.39, 10.64], [-4.16, 4.16, 12.39], [-0.0, 10.39, 12.76], [-6.23, 4.16, 12.76], [-2.08, 10.39, 13.12], [-0.0, 10.39, 14.88], [-2.08, 10.39, 15.25], [-4.16, 4.16, 15.25], [-2.08, 8.31, 15.62], [-2.08, 10.39, 17.38], [-6.23, 4.16, 17.75], [-0.0, 10.39, 17.75], [-4.16, 8.31, 18.12], [-6.23, 4.16, 19.88], [-4.16, 4.16, 20.25], [-2.08, 10.39, 20.25], [-4.16, 10.39, 20.61], [-4.16, 4.16, 22.37], [-4.16, 2.08, 22.76], [-6.23, 4.16, 22.73], [-2.08, 10.39, 23.12], [-4.16, 2.08, 24.95], [-2.08, 10.39, 25.23], [-4.16, 8.31, 25.46], [-2.08, 8.31, 25.54], [-6.24, 6.23, 7.45], [2.07, 4.16, 7.78], [-4.16, 6.23, 7.51], [4.15, 8.31, 8.04], [2.08, 4.16, 9.88], [-4.16, 8.31, 10.26], [-6.24, 6.23, 10.31], [-0.0, 2.08, 10.64], [-4.16, 8.31, 12.39], [-4.16, 6.23, 12.76], [-6.23, 8.31, 12.76], [-6.23, 6.23, 13.12], [-4.16, 6.23, 14.88], [-6.23, 6.23, 15.25], [-4.16, 8.31, 15.25], [-6.23, 4.16, 15.62], [-6.23, 6.23, 17.38], [-6.23, 8.31, 17.75], [-4.16, 6.23, 17.75], [4.16, 8.31, 18.12], [-6.23, 8.31, 19.88], [-4.16, 8.31, 20.25], [-6.23, 6.23, 20.25], [0.0, 2.08, 20.61], [-4.16, 8.31, 22.37], [-4.16, 6.23, 22.76], [-6.23, 8.31, 22.73], [-6.23, 6.23, 23.12], [-4.16, 6.23, 24.95], [-6.23, 6.23, 25.23], [-8.31, 4.16, 25.46], [-6.23, 4.16, 25.54], [2.07, 6.23, 7.45], [2.07, 8.31, 7.78], [-4.16, 10.39, 7.51], [-0.0, 4.15, 8.04], [2.08, 8.31, 9.88], [4.15, 8.31, 10.26], [2.08, 6.23, 10.31], [-0.0, 6.23, 10.64], [-0.0, 0.0, 12.39], [-4.16, 10.39, 12.76], [2.08, 8.31, 12.76], [2.08, 6.23, 13.12], [-4.16, 10.39, 14.88], [2.08, 6.23, 15.25], [-0.0, 0.0, 15.25], [2.08, 4.16, 15.62], [2.08, 6.23, 17.38], [2.08, 8.31, 17.75], [-4.16, 10.39, 17.75], [-0.0, 4.16, 18.12], [2.08, 8.31, 19.88], [-0.0, 0.0, 20.25], [2.08, 6.23, 20.25], [-0.0, 6.23, 20.61], [-8.31, 4.16, 22.37], [-4.16, 10.39, 22.76], [2.08, 8.31, 22.73], [2.08, 6.23, 23.12], [-4.16, 10.39, 24.95], [2.08, 6.23, 25.23], [0.0, 4.16, 25.46], [-6.23, 8.31, 25.54], [-2.08, 2.08, 7.45], [-2.08, 4.16, 7.78], [-0.0, 2.08, 7.51], [-0.0, 8.31, 8.04], [-2.08, 4.16, 9.88], [-0.0, 4.16, 10.26], [-2.08, 2.08, 10.31], [-0.0, 10.39, 10.64], [-0.0, 4.16, 12.39], [0.0, 2.08, 12.76], [-2.08, 4.16, 12.76], [-2.08, 2.08, 13.12], [0.0, 2.08, 14.88], [-2.08, 2.08, 15.25], [-0.0, 4.16, 15.25], [2.08, 8.31, 15.62], [-2.08, 2.08, 17.38], [-2.08, 4.16, 17.75], [0.0, 2.08, 17.75], [-0.0, 8.31, 18.12], [-2.08, 4.16, 19.88], [-0.0, 4.16, 20.25], [-2.08, 2.08, 20.25], [-4.16, 2.08, 20.61], [0.0, 4.16, 22.37], [0.0, 2.08, 22.76], [-2.08, 4.16, 22.73], [-2.08, 2.08, 23.12], [0.0, 2.08, 24.95], [-2.08, 2.08, 25.23], [0.0, 8.31, 25.46], [2.08, 8.31, 25.54], [-3.85, 3.55, 40.55], [-1.77, 2.51, 39.63], [-4.37, 5.11, 37.68], [-2.29, 4.07, 36.69], [-5.93, 4.59, 34.79], [-3.86, 3.55, 33.82], [-5.41, 3.03, 31.92], [-3.34, 1.99, 31.01], [-4.37, 5.11, 28.29], [-0.22, 8.23, 29.19], [-1.77, 7.71, 40.55], [0.31, 6.67, 39.63], [-2.29, 9.27, 37.68], [-0.21, 8.23, 36.69], [-3.85, 8.75, 34.79], [-1.78, 7.71, 33.82], [-3.34, 7.19, 31.92], [-1.26, 6.15, 31.01], [1.86, 7.19, 28.29], [-5.41, 3.03, 29.19], [1.35, 8.75, 40.55], [3.43, 7.71, 39.63], [-3.33, 1.99, 37.68], [-1.25, 0.96, 36.69], [-0.74, 9.79, 34.79], [1.34, 8.75, 33.82], [-0.22, 8.23, 31.92], [1.86, 7.19, 31.01], [-5.41, 8.23, 28.29], [-1.26, 0.96, 29.19], [0.31, 1.47, 40.55], [-5.92, 4.59, 39.63], [-0.21, 3.03, 37.68], [-6.45, 6.15, 36.69], [-1.78, 2.52, 34.79], [0.3, 1.48, 33.82], [-1.26, 0.96, 31.92], [-7.49, 4.07, 31.01], [-2.3, 9.27, 28.29], [-6.45, 6.15, 29.19], [-0.73, 4.59, 40.55], [1.35, 3.55, 39.63], [-1.25, 6.15, 37.68], [0.83, 5.11, 36.69], [-2.82, 5.63, 34.79], [-0.74, 4.59, 33.82], [-2.3, 4.07, 31.92], [-0.22, 3.03, 31.01], [-7.49, 4.07, 28.29], [-4.37, 10.31, 29.19], [2.39, 5.63, 40.55], [-3.85, 8.75, 39.63], [1.86, 7.19, 37.68], [-4.37, 10.31, 36.69], [0.3, 6.67, 34.79], [2.38, 5.63, 33.82], [0.82, 5.11, 31.92], [-5.41, 8.23, 31.01], [-3.34, 1.99, 28.28], [-3.34, 7.19, 29.19], [-2.81, 10.83, 40.55], [-0.73, 9.79, 39.63], [-7.49, 4.07, 37.68], [-5.41, 3.03, 36.69], [3.42, 7.71, 34.79], [-2.82, 10.83, 33.82], [-4.37, 10.31, 31.92], [-2.3, 9.27, 31.01], [-0.22, 3.03, 28.28], [0.82, 5.11, 29.19], [-4.89, 6.67, 40.55], [-2.81, 5.63, 39.63], [-5.41, 8.23, 37.68], [-3.33, 7.19, 36.69], [1.34, 3.55, 34.79], [-4.89, 6.67, 33.82], [-6.45, 6.15, 31.92], [-4.37, 5.11, 31.01], [-1.26, 6.15, 28.29], [-2.3, 4.07, 29.19]], "relaxed_positions_A": [[-2.08, 6.23, 7.45], [-2.08, 8.31, 7.78], [-0.0, 6.23, 7.51], [-4.16, 4.15, 8.04], [-2.08, 8.31, 9.88], [-0.0, 8.31, 10.26], [-2.08, 6.23, 10.31], [-4.16, 6.23, 10.64], [0.0, 8.31, 12.39], [0.0, 6.23, 12.76], [-2.08, 8.31, 12.76], [-2.08, 6.23, 13.12], [0.0, 6.23, 14.88], [-2.08, 6.23, 15.25], [0.0, 8.31, 15.25], [-2.08, 4.16, 15.62], [-2.08, 6.23, 17.38], [-2.08, 8.31, 17.75], [0.0, 6.23, 17.75], [-4.16, 4.16, 18.12], [-2.08, 8.31, 19.88], [0.0, 8.31, 20.25], [-2.08, 6.23, 20.25], [-4.16, 6.23, 20.61], [-0.0, 8.31, 22.37], [-0.01, 6.24, 22.75], [-2.08, 8.31, 22.74], [-2.08, 6.24, 23.11], [-0.0, 6.24, 24.93], [-2.08, 6.24, 25.24], [-4.15, 4.15, 25.17], [-2.08, 4.15, 25.59], [-2.08, 10.39, 7.45], [-6.24, 4.16, 7.78], [-0.0, 10.39, 7.51], [-4.16, 8.31, 8.04], [-6.24, 4.16, 9.88], [-4.16, 4.16, 10.26], [-2.08, 10.39, 10.31], [-4.16, 10.39, 10.64], [-4.16, 4.16, 12.39], [0.0, 10.39, 12.76], [-6.23, 4.16, 12.76], [-2.08, 10.39, 13.12], [0.0, 10.39, 14.88], [-2.08, 10.39, 15.25], [-4.16, 4.16, 15.25], [-2.08, 8.31, 15.62], [-2.08, 10.39, 17.38], [-6.23, 4.16, 17.75], [0.0, 10.39, 17.75], [-4.16, 8.31, 18.12], [-6.23, 4.16, 19.88], [-4.16, 4.16, 20.25], [-2.08, 10.39, 20.25], [-4.16, 10.39, 20.61], [-4.16, 4.15, 22.4], [-4.15, 2.07, 22.75], [-6.23, 4.16, 22.73], [-2.07, 10.39, 23.1], [-4.16, 2.07, 24.94], [-2.08, 10.4, 25.23], [-4.14, 8.31, 25.19], [-2.09, 8.32, 25.62], [-6.24, 6.23, 7.45], [2.07, 4.16, 7.78], [-4.16, 6.23, 7.51], [4.15, 8.31, 8.04], [2.08, 4.16, 9.88], [-4.16, 8.31, 10.26], [-6.24, 6.23, 10.31], [-0.0, 2.08, 10.64], [-4.16, 8.31, 12.39], [-4.16, 6.23, 12.76], [-6.23, 8.31, 12.76], [-6.23, 6.23, 13.12], [-4.16, 6.23, 14.88], [-6.23, 6.23, 15.25], [-4.16, 8.31, 15.25], [-6.23, 4.16, 15.62], [-6.23, 6.23, 17.38], [-6.23, 8.31, 17.75], [-4.16, 6.23, 17.75], [4.16, 8.31, 18.12], [-6.23, 8.31, 19.88], [-4.16, 8.31, 20.25], [-6.23, 6.23, 20.25], [0.0, 2.08, 20.61], [-4.16, 8.31, 22.39], [-4.16, 6.23, 22.76], [-6.24, 8.31, 22.75], [-6.24, 6.23, 23.12], [-4.16, 6.23, 24.94], [-6.24, 6.23, 25.26], [-8.33, 4.15, 25.16], [-6.25, 4.16, 25.63], [2.07, 6.23, 7.45], [2.07, 8.31, 7.78], [-4.16, 10.39, 7.51], [-0.0, 4.15, 8.04], [2.08, 8.31, 9.88], [4.15, 8.31, 10.26], [2.08, 6.23, 10.31], [-0.0, 6.23, 10.64], [0.0, 0.0, 12.39], [-4.16, 10.39, 12.76], [2.08, 8.31, 12.76], [2.08, 6.23, 13.12], [-4.16, 10.39, 14.88], [2.08, 6.23, 15.25], [0.0, 0.0, 15.25], [2.08, 4.16, 15.62], [2.08, 6.23, 17.38], [2.08, 8.31, 17.75], [-4.16, 10.39, 17.75], [0.0, 4.16, 18.12], [2.08, 8.31, 19.88], [0.0, 0.0, 20.25], [2.08, 6.23, 20.25], [0.0, 6.23, 20.61], [-8.31, 4.16, 22.39], [-4.16, 10.39, 22.74], [2.08, 8.31, 22.72], [2.07, 6.24, 23.1], [-4.16, 10.39, 24.91], [2.08, 6.23, 25.22], [-0.0, 4.17, 25.2], [-6.23, 8.31, 25.61], [-2.08, 2.08, 7.45], [-2.08, 4.16, 7.78], [-0.0, 2.08, 7.51], [-0.0, 8.31, 8.04], [-2.08, 4.16, 9.88], [-0.0, 4.16, 10.26], [-2.08, 2.08, 10.31], [-0.0, 10.39, 10.64], [0.0, 4.16, 12.39], [0.0, 2.08, 12.76], [-2.08, 4.16, 12.76], [-2.08, 2.08, 13.12], [0.0, 2.08, 14.88], [-2.08, 2.08, 15.25], [0.0, 4.16, 15.25], [2.08, 8.31, 15.62], [-2.08, 2.08, 17.38], [-2.08, 4.16, 17.75], [0.0, 2.08, 17.75], [0.0, 8.31, 18.12], [-2.08, 4.16, 19.88], [0.0, 4.16, 20.25], [-2.08, 2.08, 20.25], [-4.16, 2.08, 20.61], [-0.0, 4.16, 22.39], [0.0, 2.08, 22.75], [-2.08, 4.16, 22.76], [-2.08, 2.07, 23.1], [-0.0, 2.08, 24.94], [-2.08, 2.07, 25.23], [-0.01, 8.31, 25.35], [2.07, 8.3, 25.61], [-3.84, 3.56, 40.48], [-1.76, 2.52, 39.56], [-4.36, 5.12, 37.62], [-2.28, 4.08, 36.63], [-5.92, 4.6, 34.73], [-3.85, 3.56, 33.76], [-5.41, 3.04, 31.86], [-3.33, 2.0, 30.95], [-4.34, 5.12, 28.21], [-0.21, 8.23, 29.11], [-1.76, 7.71, 40.48], [0.32, 6.67, 39.56], [-2.28, 9.27, 37.62], [-0.21, 8.23, 36.63], [-3.85, 8.75, 34.73], [-1.77, 7.71, 33.76], [-3.33, 7.2, 31.86], [-1.25, 6.16, 30.95], [1.87, 7.19, 28.21], [-5.39, 3.04, 29.1], [1.35, 8.75, 40.48], [3.43, 7.71, 39.56], [-3.32, 2.0, 37.62], [-1.24, 0.96, 36.63], [-0.73, 9.79, 34.73], [1.35, 8.75, 33.76], [-0.21, 8.24, 31.86], [1.87, 7.2, 30.96], [-5.4, 8.26, 28.23], [-1.25, 0.95, 29.11], [0.32, 1.48, 40.48], [-5.92, 4.6, 39.56], [-0.21, 3.04, 37.62], [-6.44, 6.16, 36.63], [-1.77, 2.52, 34.73], [0.31, 1.48, 33.76], [-1.25, 0.96, 31.86], [-7.48, 4.08, 30.95], [-2.29, 9.28, 28.22], [-6.45, 6.16, 29.06], [-0.72, 4.6, 40.48], [1.36, 3.56, 39.56], [-1.25, 6.15, 37.62], [0.83, 5.12, 36.63], [-2.81, 5.64, 34.73], [-0.73, 4.6, 33.76], [-2.29, 4.08, 31.86], [-0.21, 3.03, 30.95], [-7.49, 4.05, 28.22], [-4.36, 10.31, 29.14], [2.39, 5.64, 40.48], [-3.84, 8.75, 39.56], [1.87, 7.19, 37.62], [-4.36, 10.31, 36.63], [0.31, 6.68, 34.73], [2.39, 5.64, 33.76], [0.83, 5.11, 31.86], [-5.41, 8.23, 30.95], [-3.31, 2.0, 28.2], [-3.32, 7.2, 29.12], [-2.8, 10.83, 40.48], [-0.72, 9.79, 39.56], [-7.48, 4.08, 37.62], [-5.4, 3.04, 36.63], [3.43, 7.72, 34.73], [-2.81, 10.83, 33.76], [-4.37, 10.31, 31.86], [-2.29, 9.27, 30.96], [-0.24, 3.04, 28.21], [0.81, 5.12, 29.12], [-4.88, 6.67, 40.48], [-2.8, 5.64, 39.56], [-5.4, 8.23, 37.62], [-3.32, 7.19, 36.63], [1.35, 3.56, 34.73], [-4.89, 6.68, 33.76], [-6.44, 6.15, 31.85], [-4.37, 5.12, 30.94], [-1.26, 6.15, 28.19], [-2.29, 4.08, 29.13]], "largest_force_eV_per_A": 0.04}, "notes_on_the_results": {"warnings": ["The joined cell has rearranged, moving an atom of Nb in NbP by 2.0 Å, and another search could end elsewhere.", "Alone, the slab of NbP has rearranged, moving an atom of Nb by 2.0 Å, much as in the joined cell. Its bare levels are that slab's, and the work is measured against it.", "The new slab is one more start, and not a search of the face's reconstructions, and the second joined cell is one more placing. A lower joined cell would have a higher work, and could have another line-up and dipole. The comparison with measurements had each search's own bare slabs and joined cell, so it doesn't test a work that is found this way."]}, "run_times": ["structure search with the learned potential PET-MAD and D3 (240 atoms): 432 s on 16 vCPUs (AMD EPYC).", "r²SCAN+rVV10 potentials and edges of a bulk crystal in our DFT code (8 atoms): 4 s on 16 vCPUs (AMD EPYC).", "HSE06 band edges of a bulk crystal in our DFT code (8 atoms): 4 s on 16 vCPUs (AMD EPYC).", "r²SCAN+rVV10 relaxation of a slab in our DFT code, 3 runs (80 to 240 atoms): 54 to 677 s each on 16 vCPUs (AMD EPYC).", "r²SCAN+rVV10 single point of a slab in our DFT code, 3 runs (80 to 240 atoms): 37 to 706 s each on 16 vCPUs (AMD EPYC).", "r²SCAN+rVV10 single point of a slab in our DFT code, 2 runs (240 atoms): 240 to 479 s each on 32 vCPUs (AMD EPYC).", "r²SCAN+rVV10 single point of a slab in our DFT code, 3 runs (80 to 160 atoms): 29 to 61 s each on 16 vCPUs (AMD EPYC).", "potentials and band edges of a bulk crystal in our DFT code, in r²SCAN+rVV10 (8 atoms): 23 s on 16 vCPUs (Intel Xeon).", "r²SCAN+rVV10 relaxation of a slab in our DFT code, 2 runs (80 to 240 atoms): 96 to 508 s each on 16 vCPUs (AMD EPYC).", "search of a film's placings with the learned potential PET-MAD and D3 (240 atoms): 75 s on 16 vCPUs (Intel Xeon).", "HSE06 band edges of Mg₂NF, at listed points and over the zone, in our DFT code (8 atoms): 10 s on 16 vCPUs (AMD EPYC)."]}